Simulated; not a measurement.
{"material": "Pm-3m HoMg(110) on F-43m BeSe(110)", "family": "metals on semiconductors and insulators", "design": {"substrate": "BeSe", "film": "HoMg", "fit": 1}, "method": "One abrupt interface between two stoichiometric slabs in vacuum, at 0 K, with the film strained to the substrate. Indices are on the axes of each space group's standard setting. Each crystal was relaxed beforehand in r²SCAN+rVV10 in VASP. The learned potential PET-MAD ranked its faces and endings, and with D3 chose the arrangement, and but for magnetic metals and some other magnets set the film's thinning and inner displacements and each slab's far face, which DFT holds as they are. r²SCAN+rVV10 in our DFT code (PAW, 480 eV, dipole correction) relaxed up to 6 Å on each side of the interface, and the same atoms of each slab alone, for up to three pairs of endings. The values are those of the pair with the highest work of separation less the cost of its two cuts, which is the potential's less what the bare slabs gain in DFT. Band edges are those of the unstrained bulk crystals in HSE06, plus any spin–orbit shift from r²SCAN in VASP, lined up by the atoms' potentials in each slab's middle, and followed to the interface along any field there.", "check_against_measurements": {"summary": "The barriers were compared with published measurements on 249 pairs, whatever face was measured and with a pair's two barriers related by its measured gap, and were 0.45 eV off for electrons and 0.53 for holes (root mean square), with the largest misses on wide gaps. Their differences between two substrates under one metal beat predicting none, though for electrons only narrowly without the gaps of over 5 eV, but those between two metals on one substrate didn't: they were 0.44 eV off against 0.38, though 70% of those measured at 0.2 eV or more had the right sign. The works were compared with those of 62 pairs, mostly from liquid drops on ceramics or glass and then raised by 28% (the median by which the solid metals' calculated surface energies exceed their liquids' measured surface tensions), and were 0.76 J/m² too high on average, most of all on nitrides, SiC and diamond, and their differences were worse than predicting none (1.04 against 0.54 J/m²). The dipole is unchecked. Where two metals' barriers were calculated to differ by 0.65 eV or more, the measured difference was typically a third of that, so a ranking of metals is the calculation's, and may not hold in real contacts. The 25 electron barriers that were calculated at 0.6 eV or less, with 1.5 eV or more for holes, were 0.5 eV too low on average. About a fifth of the library was added after this comparison: most of its magnets, ordered alloys and semimetals, every crystal of over 24 atoms, and those with Pr, Nd or a noble gas. Eleven electron barriers with those metals, seven of them Cr's, were then 0.77 eV off, or 0.43 without Cr on BN, which was 2.2 eV too low. Three more were stopped unfinished.", "properties": {"electron barrier": {"bar": "missed, with an error in a change of substrate of 0.63 eV, against a bar of 0.40 and 1.31 for predicting no change", "least_change_taken_as_resolved": "0.65 eV"}, "hole barrier": {"bar": "missed, with an error in a change of substrate of 0.80 eV, against a bar of 0.40 and 1.71 for predicting no change", "least_change_taken_as_resolved": "0.8 eV"}}, "failed": {"a barrier's change between two metals on one substrate": "an error of 0.44 eV, against a bar of 0.40 and 0.38 for predicting no change", "work of separation": "an error in a change of 1.04 J/m², against a bar of 0.45 and 0.54 for predicting no change"}}, "known_limit": "Against measurements of liquid metals on crystals with a gap, this method's works of separation did worse than predicting no change. They are those of ideal, clean faces, and can be many times the measured ones, above all on diamond, SiC and nitrides. Where our DFT code holds a lanthanide's 4f shell in the core, it uses pslibrary's PAW files with an added f projector. That projector was set by agreement with VASP, so a repeat in VASP isn't wholly independent. Our DFT code often warns that a k-mesh, which is shifted off Γ, lacks the crystal's symmetry. For 107 bulk crystals with that warning, the HSE06 gaps were within 0.1 eV of VASP's. Its effect on the slabs is untested.", "warnings": ["The 4f electrons of Ho are held in the core, as for a trivalent atom, by pslibrary's PAW files with an added f projector that was set by agreement with VASP.", "Nothing tests how far the two crystals would react in time, or whether this interface could be grown. Other faces, endings or oxygen contents can give very different values."], "substrate": {"formula": "BeSe", "space_group": "F-43m", "lattice_lengths_A": [5.156, 5.156, 5.156], "face": "(110)", "cells_in_the_ending": 1, "outer_planes_before_relaxing": "BeSe, BeSe at 1.8 Å", "on_the_relaxed_bare_face": "each element's outermost atom lies at a depth of 0.0 Å for Se and 0.5 Å for Be", "hse06_gap_eV": 3.34, "r2scan_rvv10_gap_without_spin_orbit_coupling_eV": 3.06, "spin_orbit_coupling_included": true, "bare_ionisation_energy_eV": 6.39, "bare_electron_affinity_eV": 3.05}, "film": {"formula": "HoMg", "space_group": "Pm-3m", "lattice_lengths_A": [3.764, 3.764, 3.764], "face": "(110)", "cells_in_the_ending": 1, "outer_planes_before_relaxing": "HoMg, HoMg at 2.7 Å", "on_the_relaxed_bare_face": "each element's outermost atom lies at a depth of 0.0 Å for Mg and 0.4 Å for Ho", "note": "The lattice lengths are the unstrained crystal's, and the bare levels the strained film's.", "bare_work_function_eV": 3.86}, "fit": "2 cells of HoMg(110) on 2 of BeSe(110), with [1-1-1] along [1-1-2], in 37.6 Å² and 60 atoms; the film is strained by −3.1% and −3.1% in the plane and +1.4% along its normal", "values": {"electron_barrier_eV": 0.91, "hole_barrier_eV": 2.43, "work_of_separation_J_per_m2": 1.51, "shortest_distance_across_A": 2.79, "interface_dipole_eV": -0.1}, "standard_errors": {}, "definitions": {"electron_barrier_eV": "The substrate's conduction edge less the Fermi level.", "hole_barrier_eV": "The Fermi level less the substrate's valence edge.", "work_of_separation_J_per_m2": "The energy to part the interface into two relaxed slabs, with the film still strained.", "shortest_distance_across_A": "The shortest distance between an atom of the substrate and one of the film.", "interface_dipole_eV": "How far joining raises the film's levels against the substrate's, from where a common vacuum level puts them."}, "search": ["the learned potential PET-MAD, with D3's dispersion, relaxed 32 placings, and has a work of separation of 1.56 J/m² for this one", "BeSe ends, before relaxing and in one cell of its face, in BeSe, BeSe at 1.8 Å", "HoMg ends, before relaxing and in one cell of its face, in HoMg, HoMg at 2.7 Å", "the potential has no spin, and was given Y in place of Ho"], "other_endings": [], "bonding": "shortest distance across 2.79 Å (Mg–Se, the film's atom first); contacts within 1.17 times their covalent radii and 0.7 Å of both atoms' shortest: Mg–Se 5.3 per nm² at 2.79 Å, Ho–Se 10.6 per nm² at 2.95 Å, Ho–Be 10.6 per nm² at 3.14–3.26 Å", "structure": {"cell_A": [[3.645, 5.156, 0.0], [-3.645, 5.156, 0.0], [0.0, 0.0, 43.2]], "symbols": "Be Se Be Se Be Se Be Se Be Se Be Se Be Se Be Se Be Se Be Se Be Se Be Se Be Se Be Se Be Se Be Se Be Se Be Se Be Se Be Se Ho Mg Ho Mg Ho Mg Ho Mg Ho Mg Ho Mg Ho Mg Ho Mg Ho Mg Ho Mg", "substrate_atoms": 40, "positions_from_the_learned_potential_A": [[-1.82, 7.36, 7.41], [0.0, 1.21, 6.86], [0.0, 0.01, 8.74], [1.82, 3.87, 8.8], [-1.82, 7.73, 10.63], [0.0, 1.28, 10.61], [0.0, 0.0, 12.43], [1.82, 3.87, 12.43], [1.82, 2.58, 14.25], [0.0, 1.29, 14.25], [0.0, 0.0, 16.07], [1.82, 3.87, 16.07], [1.82, 2.58, 17.9], [0.0, 1.29, 17.9], [-3.64, 5.15, 19.69], [1.82, 3.88, 19.7], [-1.82, 7.72, 21.44], [-0.0, 1.31, 21.55], [-0.0, 0.12, 23.45], [1.82, 3.86, 23.27], [1.82, 7.36, 7.41], [0.0, 6.36, 6.86], [0.0, 5.17, 8.74], [-1.82, 3.87, 8.8], [1.82, 7.73, 10.63], [0.0, 6.44, 10.61], [0.0, 5.16, 12.43], [-1.82, 3.87, 12.43], [-1.82, 2.58, 14.25], [0.0, 6.44, 14.25], [0.0, 5.16, 16.07], [-1.82, 3.87, 16.07], [-1.82, 2.58, 17.9], [0.0, 6.44, 17.9], [-0.0, 5.16, 19.69], [-1.82, 3.88, 19.7], [1.82, 7.72, 21.45], [0.0, 6.46, 21.55], [-0.0, 5.28, 23.45], [-1.82, 3.86, 23.28], [0.0, 2.71, 36.17], [-1.82, 5.29, 36.34], [-0.01, 5.3, 33.61], [-1.82, 2.72, 33.51], [0.0, 2.72, 30.84], [-1.82, 5.3, 30.84], [-0.0, 5.31, 28.21], [-1.82, 2.75, 28.0], [0.0, 2.76, 25.3], [-1.81, 5.4, 25.63], [0.0, 7.87, 36.17], [1.82, 5.29, 36.34], [-0.01, 0.14, 33.61], [1.82, 2.72, 33.51], [0.0, 7.88, 30.84], [1.82, 5.3, 30.84], [-0.0, 0.16, 28.2], [1.82, 2.75, 28.0], [0.0, 7.94, 25.31], [1.8, 5.4, 25.63]], "relaxed_positions_A": [[-1.82, 7.36, 7.41], [0.0, 1.21, 6.86], [0.0, 0.01, 8.74], [1.82, 3.87, 8.8], [-1.82, 7.73, 10.63], [0.0, 1.28, 10.61], [0.0, 0.0, 12.43], [1.82, 3.87, 12.43], [1.82, 2.58, 14.25], [0.0, 1.29, 14.25], [0.0, 0.0, 16.07], [1.82, 3.87, 16.07], [1.82, 2.58, 17.9], [0.0, 1.29, 17.9], [-3.65, 5.15, 19.72], [1.82, 3.87, 19.7], [-1.82, 7.71, 21.48], [-0.0, 1.29, 21.56], [0.0, 0.13, 23.48], [1.82, 3.84, 23.3], [1.82, 7.36, 7.41], [0.0, 6.36, 6.86], [0.0, 5.17, 8.74], [-1.82, 3.87, 8.8], [1.82, 7.73, 10.63], [0.0, 6.44, 10.61], [0.0, 5.16, 12.43], [-1.82, 3.87, 12.43], [-1.82, 2.58, 14.25], [0.0, 6.44, 14.25], [0.0, 5.16, 16.07], [-1.82, 3.87, 16.07], [-1.82, 2.58, 17.9], [0.0, 6.44, 17.9], [0.0, 5.15, 19.72], [-1.82, 3.87, 19.7], [1.82, 7.71, 21.48], [-0.0, 6.44, 21.56], [0.0, 5.29, 23.48], [-1.82, 3.84, 23.3], [0.0, 2.78, 36.11], [-1.82, 5.35, 36.28], [-0.01, 5.36, 33.55], [-1.82, 2.78, 33.45], [-0.0, 2.79, 30.78], [-1.82, 5.36, 30.78], [-0.0, 5.35, 28.2], [-1.82, 2.76, 28.03], [-0.0, 2.78, 25.37], [-1.82, 5.42, 25.6], [0.0, 7.93, 36.11], [1.82, 5.35, 36.28], [-0.01, 0.21, 33.55], [1.82, 2.78, 33.45], [-0.0, 7.94, 30.78], [1.82, 5.36, 30.78], [-0.0, 0.19, 28.2], [1.82, 2.76, 28.03], [-0.0, 7.94, 25.37], [1.82, 5.42, 25.6]], "largest_force_eV_per_A": 0.019}, "run_times": ["structure search with the learned potential PET-MAD and D3 (60 atoms): 102 s on 16 vCPUs (AMD EPYC).", "r²SCAN+rVV10 potentials and edges of a bulk crystal in our DFT code (2 atoms): 5 s on 16 vCPUs (Intel Xeon).", "HSE06 band edges of a bulk crystal in our DFT code (2 atoms): 9 s on 16 vCPUs (AMD EPYC).", "r²SCAN+rVV10 relaxation of a slab in our DFT code, 3 runs (20 to 60 atoms): 37 to 156 s each on 16 vCPUs (AMD EPYC).", "r²SCAN+rVV10 single point of a slab in our DFT code, 3 runs (20 to 60 atoms): 26 to 100 s each on 16 vCPUs (AMD EPYC)."]}